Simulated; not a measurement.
{"series": "Selective deposition: MoO₂Cl₂ [dichlorodioxomolybdenum] on a layer of thiophene on each surface", "what_changes": "the surface", "about": "These values are gathered from the members' own records, and the series may have further members that aren't given here. A pair of members is compared in the methods that have both. The methods disagree on it if two put it in opposite orders, each by more than any stated margin, and it's otherwise too close to tell if one is within that margin. Signs are counted likewise. A percentage is null where the mean size is within the margin. Agreement between methods doesn't show that they're right.", "quantities": [{"quantity": "the whole precursor's adsorption energy on the full layer, in eV", "methods_and_checks": ["Plane-wave PAW DFT on slabs in the DFT code. Learned potentials proposed the structures, r²SCAN+rVV10 converged them, and any other method is a single point on those. Energies have no zero-point terms. Each member has the fastest of its searched reactions, by transition-state theory at 250 °C and 10 Pa, so the sort can change along the series. A product can fall back until its by-product leaves, or until a further step uses it up, which is assumed to take a second. An H atom that splits off an arriving molecule on a metal is assumed not to return. The layer is one packing in a small periodic cell, on an ideal slab, and a missing molecule repeats in every cell. A real layer has a range of gaps, and boundaries and dirt, and can spread aside to make room. A co-reactant can also change it, as by hydrolysing a silane's remaining ligands. So these numbers don't say whether a real film grows. No barrier in a layer has been checked against a measurement. Forty cases on layers were searched again, from another seed and with twice the effort. In r²SCAN+rVV10, 76 bound states moved by 0.06 eV on average (5% of the binding), and three were lower by 0.2 to 0.9 eV. 126 reactions' tops moved by 0.15 eV (13% of their mean distance from the gas's level): 12 were lower by 0.2 to 1.3 eV, and 14 higher by 0.2 to 1.0. So the fastest rate at 250 °C moved over a hundredfold on 17 of 75 faces. Both searches share their potentials and their rules for sites, and can miss the same path. These are calculated steps on ideal slabs, and no forecast of whether or where a film grows, even where the methods agree. A rule that we built on such steps called 22 of 50 published cases of selective deposition rightly (44%), where always saying “no selectivity” gets 25."], "members": [{"member": "bare Mo(110)", "r²SCAN+rVV10": -2.29, "rev-vdW-DF2": -1.89, "optB88-vdW": -2.07}, {"member": "bare TiN(100)", "r²SCAN+rVV10": -1.89, "rev-vdW-DF2": -1.33, "optB88-vdW": -1.6}], "agreement": {"margin": 0.1, "all methods": {"on_each_member's_sign": {"agree": 2, "disagree": 0}, "on_each_pair's_order": {"agree": 1, "disagree": 0}}, "rev-vdW-DF2 against r²SCAN+rVV10": {"on_each_member's_sign": {"agree": 2, "disagree": 0}, "on_each_pair's_order": {"agree": 1, "disagree": 0}, "mean_difference": 0.48, "mean_absolute_difference_as_percent_of_the_mean_size": 23.0, "mean_absolute_difference_in_changes_between_members_as_percent_of_their_mean_size": 40.0}, "optB88-vdW against r²SCAN+rVV10": {"on_each_member's_sign": {"agree": 2, "disagree": 0}, "on_each_pair's_order": {"agree": 1, "disagree": 0}, "mean_difference": 0.255, "mean_absolute_difference_as_percent_of_the_mean_size": 12.2, "mean_absolute_difference_in_changes_between_members_as_percent_of_their_mean_size": 17.5}}}, {"quantity": "the whole precursor's adsorption energy on the layer with one molecule missing, in eV", "methods_and_checks": ["Plane-wave PAW DFT on slabs in the DFT code. Learned potentials proposed the structures, r²SCAN+rVV10 converged them, and any other method is a single point on those. Energies have no zero-point terms. Each member has the fastest of its searched reactions, by transition-state theory at 250 °C and 10 Pa, so the sort can change along the series. A product can fall back until its by-product leaves, or until a further step uses it up, which is assumed to take a second. An H atom that splits off an arriving molecule on a metal is assumed not to return. The layer is one packing in a small periodic cell, on an ideal slab, and a missing molecule repeats in every cell. A real layer has a range of gaps, and boundaries and dirt, and can spread aside to make room. A co-reactant can also change it, as by hydrolysing a silane's remaining ligands. So these numbers don't say whether a real film grows. No barrier in a layer has been checked against a measurement. Forty cases on layers were searched again, from another seed and with twice the effort. In r²SCAN+rVV10, 76 bound states moved by 0.06 eV on average (5% of the binding), and three were lower by 0.2 to 0.9 eV. 126 reactions' tops moved by 0.15 eV (13% of their mean distance from the gas's level): 12 were lower by 0.2 to 1.3 eV, and 14 higher by 0.2 to 1.0. So the fastest rate at 250 °C moved over a hundredfold on 17 of 75 faces. Both searches share their potentials and their rules for sites, and can miss the same path. These are calculated steps on ideal slabs, and no forecast of whether or where a film grows, even where the methods agree. A rule that we built on such steps called 22 of 50 published cases of selective deposition rightly (44%), where always saying “no selectivity” gets 25."], "members": [{"member": "bare Mo(110)", "r²SCAN+rVV10": -5.5, "rev-vdW-DF2": -4.91, "optB88-vdW": -4.88}, {"member": "bare TiN(100)", "r²SCAN+rVV10": -4.29, "rev-vdW-DF2": -3.69, "optB88-vdW": -3.93}], "agreement": {"margin": 0.1, "all methods": {"on_each_member's_sign": {"agree": 2, "disagree": 0}, "on_each_pair's_order": {"agree": 1, "disagree": 0}}, "rev-vdW-DF2 against r²SCAN+rVV10": {"on_each_member's_sign": {"agree": 2, "disagree": 0}, "on_each_pair's_order": {"agree": 1, "disagree": 0}, "mean_difference": 0.595, "mean_absolute_difference_as_percent_of_the_mean_size": 12.2, "mean_absolute_difference_in_changes_between_members_as_percent_of_their_mean_size": 0.8}, "optB88-vdW against r²SCAN+rVV10": {"on_each_member's_sign": {"agree": 2, "disagree": 0}, "on_each_pair's_order": {"agree": 1, "disagree": 0}, "mean_difference": 0.49, "mean_absolute_difference_as_percent_of_the_mean_size": 10.0, "mean_absolute_difference_in_changes_between_members_as_percent_of_their_mean_size": 21.5}}}]}